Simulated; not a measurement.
{"subject": "Segregation of Re to the Σ3 (111)[1-10] symmetric tilt boundary of Cu (fcc)", "series": ["Guests at the Σ3 (111)[1-10] symmetric tilt boundary of Cu (fcc), in which the guest changes", "Re at the grain boundaries of Cu (fcc), in which the boundary changes", "Re at the Σ3 (111)[1-10] symmetric tilt boundary of fcc metals, in which the host changes"], "method": "Plane-wave PAW r²SCAN, at a cutoff of 450 eV, with no spin–orbit coupling, zero-point energy or entropy. The periodic cell has 144 sites and one guest for every 0.66 nm² of the boundary, 8.8 Å from its images. Its size is fixed, and its second boundary, whose atoms are held, is 12.4 Å away. The learned potential PET-MAD proposed forms at the boundary from 15 starts. r²SCAN relaxed 2 of those forms, mostly the likeliest to be lowest. The perfect crystal, in a cell of 108 sites, was searched likewise. The starts had the guest both on sites and in holes, and an atom that it replaces goes to the perfect crystal. A guest beside a vacancy wasn't tried, and a large one may lie lower there. Relaxations ran to 0.015 eV/Å, looser than the program's default, on 6 k-points with a Gaussian smearing of 0.25 eV. Each energy is a single point on 35 k-points, at a smearing of 0.15 eV, with a search for lower electronic states, extrapolated to no smearing. In those the program solves a few k-points and interpolates to the rest, which isn't its default, and the search's trials take a coarser mesh. The other cells' meshes are about as dense. The other methods are such single points on r²SCAN's lowest structures, scaled to their own volume of Cu: PBEsol (360 eV, lengths × 0.9964) and RPBE (360 eV, lengths × 1.0269). Neighbours are an element's atoms up to 1.25 times as far as its nearest. A segregation energy is a form's energy less that of the guest's lowest form in the perfect crystal, so a negative one means that the boundary binds it. Whether the guest would dissolve or precipitate isn't tested.", "known_errors": "In our tests on 14 cases in metals, twice the area moved the lowest segregation energy by 0.04 eV on average (6% of the mean size, and at most 0.20 eV), and the change in the work of separation by 0.05 eV on average (5% of the mean size, and at most 0.39 eV). Harder searches on other potentials found a form over 0.05 eV lower, in the bulk or at the boundary, in none of 40 random cases, and on the faces in 1 of 40.", "lab_check": "This sort missed its lab check, of segregation energies in metals. Differences between guests' enthalpies in one metal were off by 0.43 eV, or 139% of their measured size. The median of three of our higher-energy boundaries stood for a polycrystal. Ours is the lowest site's energy at 0 K, while a measurement is made hot, and averages over many sites.", "clean_boundary": {"method": "r²SCAN", "crystal": "fcc", "sigma": 3, "disorientation_deg": 60.0, "energy_J_m2": 0.024, "excess_volume_A": -0.0, "work_of_separation_J_m2": 3.15, "roomiest_hole_radius_A": 1.79, "roomiest_hole_radius_in_the_bulk_A": 1.79, "repeat_in_coincidence_cells": 1, "found_by": "A search of 3,379 trials on interatomic potentials, ranked by the learned PET-MAD, varied the grains' slide, the boundary's number of atoms and its repeat, at the crystal's composition. r²SCAN relaxed the lowest candidates, and this is the lowest of those that ended soundly, or the simplest that ties with it."}, "in_the_perfect_crystal": [{"form": "in place of Cu", "r²SCAN": {"site_without_the_guest": {"neighbours": "12 Cu at a mean 2.53 Å", "Voronoi_volume_A3": 11.4}, "guest_to_neighbours_A": {"Cu": [2.56, 2.56, 2.56, 2.56, 2.56, 2.56, 2.56, 2.56, 2.56, 2.56, 2.56, 2.56]}, "guest_Voronoi_volume_A3": 11.8, "largest_move_of_the_host_A": 0.03, "guest_Bader_charge_e": 0.0}}], "at_the_boundary": [{"form": "in place of Cu, 2.1 Å from the plane", "such_places_per_nm2": 36.13, "r²SCAN": {"site_without_the_guest": {"neighbours": "12 Cu at a mean 2.53 Å", "Voronoi_volume_A3": 11.4}, "guest_to_neighbours_A": {"Cu": [2.55, 2.55, 2.55, 2.55, 2.56, 2.56, 2.56, 2.56, 2.56, 2.56, 2.56, 2.56]}, "guest_Voronoi_volume_A3": 11.8, "largest_move_of_the_host_A": 0.05, "guest_Bader_charge_e": 0.02, "segregation_energy_eV": 0.0}}, {"form": "in place of Cu, on the plane", "such_places_per_nm2": 18.06, "r²SCAN": {"site_without_the_guest": {"neighbours": "12 Cu at a mean 2.53 Å", "Voronoi_volume_A3": 11.4}, "guest_to_neighbours_A": {"Cu": [2.55, 2.55, 2.56, 2.56, 2.56, 2.56, 2.56, 2.56, 2.57, 2.57, 2.57, 2.57]}, "guest_Voronoi_volume_A3": 11.9, "largest_move_of_the_host_A": 0.06, "guest_Bader_charge_e": 0.02, "segregation_energy_eV": 0.06}}], "lowest_form": {"segregation_energy_eV": {"r²SCAN": 0.0, "PBEsol": 0.0, "RPBE": -0.01}, "agreement": "In r²SCAN, PBEsol and RPBE the value is within 0.05 eV of zero."}, "cohesion": {"method": "The cell is parted at the weakest cut that was found for the clean boundary (others may be as weak) by 13 Å of vacuum, with a dipole correction, and relaxed. The change in the work of separation is the guest's energy on the faces less that in its lowest form at the boundary (Rice and Wang's measure), so a positive one strengthens it and a negative one embrittles it. This is ideal brittle parting, with no plasticity, and it matters only as far as the guest gathers there. r²SCAN relaxed 2 of the potential's forms on the faces.", "lab_check": "This sort passed its lab check, of the sign of a guest's effect on cohesion in metals. Most of those measurements are loose, and the size of the change is unchecked.", "with_the_guest_in_its_lowest_form_on_or_just_under_either_face": {"form": "in place of Cu, 1.9 Å beneath the outermost plane of a face", "r²SCAN": {"site_without_the_guest": {"neighbours": "12 Cu at a mean 2.52 Å", "Voronoi_volume_A3": 11.3}, "guest_to_neighbours_A": {"Cu": [2.51, 2.51, 2.51, 2.56, 2.56, 2.56, 2.56, 2.56, 2.56, 2.6, 2.6, 2.6]}, "guest_Voronoi_volume_A3": 11.8, "largest_move_of_the_host_A": 0.1, "guest_Bader_charge_e": 0.04, "change_in_work_function_eV": -0.01, "segregation_energy_eV": 0.09}, "change_in_work_of_separation_eV_per_guest": {"r²SCAN": 0.09, "PBEsol": 0.1, "RPBE": 0.1}, "at_this_coverage": {"r²SCAN": {"J_m2": 0.02, "percent_of_the_clean_work": 0.7}}, "agreement": "The methods agree on the sign. In r²SCAN, PBEsol and RPBE it raises the work of separation of the boundary. They span 0.01 eV, or 10% of the largest."}, "with_the_guest_left_where_that_cut_finds_it": "the same form"}, "structure": {"about": "The lowest form at the boundary, relaxed in r²SCAN, in Å, from the guest outwards. The boundary is normal to z.", "cell": [[7.585, -4.379, 0.0], [7.585, 4.379, 0.0], [0.0, 0.0, 24.772]], "atoms": "Re 0.00 0.00 0.00; Cu -2.55 0.00 0.00; Cu -1.28 2.21 0.00; Cu 2.55 0.00 0.00; Cu 1.28 -2.21 0.00; Cu 1.28 2.21 0.00; Cu -1.28 -2.21 0.00; Cu -1.27 0.74 -2.09; Cu 1.27 -0.73 2.09; Cu 1.28 0.74 -2.09; Cu 0.00 -1.48 -2.09; Cu 0.00 1.48 2.09; Cu -1.28 -0.74 2.09; Cu -2.52 -1.46 -2.07; Cu 0.00 2.92 -2.07; Cu 2.53 -1.46 -2.07; Cu 2.53 1.46 2.08; Cu 0.00 -2.92 2.08; Cu -2.53 1.46 2.07; Cu 0.00 0.00 4.15; Cu 0.00 4.38 0.00; Cu -3.79 -2.19 0.00; Cu 3.79 -2.19 0.00; Cu -3.80 0.73 -2.07; Cu 3.80 -0.73 2.07; Cu 0.01 1.45 -4.14; Cu -1.26 -0.74 -4.14; Cu -3.80 -0.73 2.07; Cu 3.80 0.73 -2.07; Cu 1.27 -0.74 -4.14; Cu -2.53 0.00 4.15; Cu -1.26 2.19 4.15; Cu 1.27 2.19 4.15; Cu -1.26 -2.20 4.15; Cu 1.27 -2.20 4.15; Cu 2.54 0.00 4.15; Cu -5.06 0.00 0.00; Cu 5.06 0.00 0.00; Cu -2.53 1.46 -4.14; Cu 2.55 1.46 -4.14; Cu 0.01 -2.93 -4.14; Cu -5.04 -1.46 -2.07; Cu -1.26 3.64 -4.13; Cu -3.78 -0.73 -4.13; Cu 5.05 1.46 2.07; Cu 1.27 3.64 -4.13; Cu -2.52 -2.92 -4.13; Cu 5.05 -1.46 -2.07; Cu -5.05 1.46 2.07; Cu 3.80 -0.73 -4.13; Cu -3.79 -2.19 4.14; Cu 0.00 4.37 4.14; Cu -3.79 2.19 4.14; Cu 0.01 -0.01 -6.20; Cu -1.26 0.72 6.21; Cu 0.01 -1.47 6.20; Cu 1.27 0.73 6.20; Cu -5.05 0.00 4.14; Cu 5.06 0.00 4.14; Cu -2.52 -0.01 -6.19; Cu -1.25 2.18 -6.19; Cu -5.05 1.46 -4.13; Cu -6.32 0.72 -2.07; Cu 6.32 -0.72 2.07; Cu 1.28 2.18 -6.19; Cu -1.25 -2.20 -6.19; Cu -6.32 -0.72 2.07; Cu 6.32 0.72 -2.07; Cu 2.54 -0.01 -6.19; Cu 1.28 -2.20 -6.19; Cu 0.01 2.91 6.21; Cu -2.52 -1.46 6.21; Cu 2.54 -1.47 6.21; Cu -3.79 0.73 6.20; Cu -2.52 2.92 6.20; Cu 3.81 0.73 6.20; Cu 0.01 4.37 -6.20; Cu -3.77 -2.20 -6.20; Cu -3.78 2.18 -6.20; Cu -5.04 -0.01 -6.19; Cu 5.07 -0.01 -6.19; Cu -5.04 -1.46 6.20; Cu -1.25 0.72 -8.25; Cu 0.02 -1.47 -8.25; Cu 1.28 0.72 -8.25; Cu 0.01 1.45 8.27; Cu -1.25 -0.74 8.27; Cu 1.28 -0.74 8.26; Cu -2.51 -1.47 -8.26; Cu 0.02 2.91 -8.26; Cu -2.52 1.45 8.26; Cu 2.55 -1.47 -8.26; Cu 2.54 1.45 8.26; Cu 0.01 -2.93 8.26; Cu -6.31 0.72 6.20; Cu 6.33 0.72 6.20; Cu -3.77 0.72 -8.25; Cu -2.51 2.91 -8.25; Cu -1.25 3.64 8.27; Cu -3.78 -0.73 8.27; Cu 3.81 0.72 -8.26; Cu 1.28 3.64 8.27; Cu -2.52 -2.93 8.27; Cu 3.80 -0.73 8.27; Cu -5.04 -1.47 -8.25; Cu -5.05 1.45 8.27; Cu 0.02 -0.01 10.32; Cu -6.30 0.72 -8.26; Cu 0.02 1.44 -10.32; Cu -1.24 -0.74 -10.32; Cu 1.29 -0.74 -10.32; Cu 6.34 0.72 -8.25; Cu -1.25 2.18 10.33; Cu -2.51 -0.01 10.33; Cu 1.28 2.18 10.33; Cu -1.25 -2.20 10.33; Cu 2.54 -0.01 10.33; Cu 1.28 -2.20 10.33; Cu -2.50 1.44 -10.32; Cu 0.02 -2.93 -10.32; Cu 2.55 1.45 -10.32; Cu -1.24 3.63 -10.32; Cu -3.77 -0.74 -10.32; Cu -2.50 -2.93 -10.32; Cu 3.82 -0.74 -10.32; Cu -3.78 2.18 10.32; Cu 0.02 4.37 10.33; Cu -3.78 -2.20 10.33; Cu -5.04 -0.01 10.33; Cu 5.07 -0.01 10.33; Cu -5.03 1.44 -10.32; Cu -6.30 -0.74 -10.32; Cu -1.24 0.72 12.39; Cu 0.02 -1.47 -12.39; Cu 1.28 0.72 -12.39; Cu 0.02 2.91 -12.39; Cu -2.51 -1.47 -12.39; Cu 2.55 -1.47 -12.39; Cu -2.51 2.91 -12.39; Cu -3.77 0.72 -12.39; Cu -1.24 -3.66 -12.39; Cu 2.55 2.91 -12.39; Cu 3.81 0.72 -12.38; Cu -6.30 0.72 -12.38"}, "run_times": ["relaxations with the learned potential PET-MAD, which propose the guest's sites, 3 runs (108 to 144 atoms): 145 to 167 s each on 16 vCPUs (AMD EPYC, Intel Xeon).", "r²SCAN relaxation, 6 runs (108 to 144 atoms): 95 to 587 s each on 8 vCPUs (AMD EPYC, Intel Xeon).", "r²SCAN single point, with a search for lower electronic states, in the DFT code, 4 runs (108 to 144 atoms): 354 to 921 s each on 16 vCPUs (AMD EPYC, Intel Xeon).", "PBEsol stresses of the perfect crystal, for its lattice, in the DFT code (1 atoms): 4 s on 16 vCPUs (AMD EPYC).", "PBEsol single point, with a search for lower electronic states, in the DFT code, 2 runs (108 atoms): 319 to 812 s each on 8 vCPUs (AMD EPYC, Intel Xeon).", "RPBE stresses of the perfect crystal, for its lattice, in the DFT code (1 atoms): 5 s on 16 vCPUs (AMD EPYC).", "RPBE single point, with a search for lower electronic states, in the DFT code, 2 runs (108 atoms): 466 to 928 s each on 8 vCPUs (AMD EPYC, Intel Xeon).", "r²SCAN relaxation, 3 runs (144 atoms): 144 to 454 s each on 16 vCPUs (AMD EPYC).", "r²SCAN single point, with a search for lower electronic states, in the DFT code, 3 runs (144 atoms): 50 to 64 s each on one H100.", "PBEsol single point, with a search for lower electronic states, in the DFT code, 2 runs (144 atoms): 28 to 36 s each on one H100.", "PBEsol single point, with a search for lower electronic states, in the DFT code (144 atoms): 351 s on 16 vCPUs (AMD EPYC).", "RPBE single point, with a search for lower electronic states, in the DFT code, 2 runs (144 atoms): 28 to 40 s each on one H100.", "RPBE single point, with a search for lower electronic states, in the DFT code (144 atoms): 362 s on 16 vCPUs (AMD EPYC).", "r²SCAN relaxation, 3 runs (144 atoms): 12 to 28 s each on one H100.", "PBEsol single point, with a search for lower electronic states, in the DFT code (144 atoms): 35 s on one H200.", "RPBE single point, with a search for lower electronic states, in the DFT code (144 atoms): 42 s on one H200."]}